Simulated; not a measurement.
{"formula": "Lu2HfIr3", "space_group": "P4/mmm", "property": "plasma frequency and Fermi velocity", "method": {"name": "r²SCAN", "program": "The DFT code and BoltzTraP2 26.3.1", "known_error": "In our tests on 28 metals, its plasma frequencies missed the measured ones by 13% in the median and were mostly too high, most of all in the magnets Fe and FeSn, at 1.7 and 2.6 times the measured."}, "notes": ["BoltzTraP2 interpolated the bands from 429 irreducible k-points. The sums over the Fermi surface are at 300 K, without spin–orbit coupling. The plasma frequency is Drude's, unscreened. All electrons are taken to have one mean free path λ, which isn't calculated. Correlations that make electrons heavier are left out."], "structure": {"cell": {"a": 3.226, "c": 10.524}, "sites": [["Lu", "2g", 0, 0, 0.333], ["Hf", "1a", 0, 0, 0], ["Ir", "1d", 0.5, 0.5, 0.5], ["Ir", "2h", 0.5, 0.5, 0.1516]], "relaxed_in": "r²SCAN", "starting_structure": "a guess, made by putting other elements into another crystal's structure, and relaxing or resizing it with learned potentials"}, "values": {"plasma_frequency_eV": 4.54, "rms_fermi_velocity_1e5_m_per_s": 6.12, "resistivity_times_mean_free_path_1e-16_ohm_m2": 16.2, "lowest_plasma_frequency_eV": 2.9, "highest_plasma_frequency_eV": 6.7, "resistivity_times_mean_free_path_along_best_axis_1e-16_ohm_m2": 8.4, "resistivity_times_mean_free_path_along_worst_axis_1e-16_ohm_m2": 30.4}, "ground_state": {"method": "r²SCAN", "program": "dft", "energy_above_hull_meV_per_atom": 2, "magnetic_order": "none"}, "notes_on_the_results": {"notes": ["The plasma frequency is 2.90 eV in the ab plane and 6.70 along c, with a root mean square of 4.54. On their own k-mesh, these sums have 0.38 states per eV and atom at the Fermi level.", "The resistivity times λ is 30.4 × 10⁻¹⁶ Ω m² in the ab plane and 8.40 along c, with a harmonic mean of 16.2."]}, "run_times": {"this_property": ["r²SCAN single point with band energies, 4 runs (6 atoms, 392 k-points): from 17 s (bands at 180 k-points) to 48 s (bands at 320 k-points) on 4 vCPUs (Intel Xeon), summing to 2.0 min.", "r²SCAN single point with band energies (6 atoms, 392 k-points, bands at 429 k-points): 15 s on 16 vCPUs (Intel Xeon).", "BoltzTraP2, band interpolation and Boltzmann transport, 3 runs (6 atoms): from 13 s (7 bands, 180 irreducible k-points) to 15 s (9 bands, 429 irreducible k-points) on 4 vCPUs (AMD EPYC), summing to 42 s.", "Together these used 15 vCPU-minutes."]}}